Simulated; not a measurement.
{"series": "Wet etching by HF with HCl, with 3 further water molecules: Si–H, with H or SiH₃ on the centre", "what_changes": "the number of SiH₃ groups on the centre", "about": "These values are gathered from the members' own records, and the series may have further members that aren't given here. A pair of members is compared in the methods that have both. The methods disagree on it if two put it in opposite orders, each by more than any stated margin, and it's otherwise too close to tell if one is within that margin. Signs are counted likewise. A percentage is null where the mean size is within the margin. Agreement between methods doesn't show that they're right.", "quantities": [{"quantity": "the free-energy barrier at 25 °C, in kJ/mol, as the largest rise from the separate reactants, their complex or an intermediate", "methods_and_checks": ["Each cluster is a free molecule, whose name gives the bond that breaks after a dash, or as atoms 1 and 2 of its SMILES, and one step's rate isn't a film's etch rate. The functionals' values are def2-TZVPD single points by PySCF 2.15.1, in SMD water unless another continuum is named, on B3LYP-D4's structures, which a learned potential proposed, and with B3LYP-D4's vibrations. Any CCSD(T) is Psi4 1.11's DLPNO, with MP2's correction to the basis limit and ωB97M-V's solvation. The separate reactants are the cluster alone, and the etchant with its waters, each at 1 mol/L but for water, which is pure. Every method's barrier is along the path whose top is the lowest found by ωB97M-V, though it may start from a minimum beside that path, and every method's highest free energy is on that same path, which needn't be the lowest by the other methods. These calculations missed their check against measurements. ωB97M-V's barriers are 13 kJ/mol (17%) off on average for molecules in water, and order 49 of 53 clearly different pairs rightly, but its differences are about as far off as the measured ones are large. Against films' etch rates it's 27 kJ/mol (30%) off for Si, Ge and their compounds, and 44 (54%) too low for metals' oxides. It orders only 24 of 35 clear pairs of films rightly, and wrongly makes nitride faster than silica in dilute HF, and Ge slower than Si in H₂O₂.", "The etchant's parts start together, and the cost of bringing them together from a dilute bath is left out."], "members": [{"member": "SiH(SiH₃)₂–H", "note": "Direct. Its zero leaves out the coming together of Cl⁻, H₃O⁺ and HF from a dilute bath, whose free energy is +45 kJ/mol by ωB97M-V at 1 mol/L, from three waters round each.", "ωB97M-V": 95.9, "PBE0-D3(BJ)": 93.5, "r²SCAN-D4": 86.2, "LC-ωPBE-D3(BJ)": 98.5, "CCSD(T)": 106.3, "ωB97M-V in C-PCM": 104.6}, {"member": "Si(SiH₃)₃–H", "note": "Direct. Its zero leaves out the coming together of Cl⁻, H₃O⁺ and HF from a dilute bath, whose free energy is +45 kJ/mol by ωB97M-V at 1 mol/L, from three waters round each.", "ωB97M-V": 97.9, "PBE0-D3(BJ)": 102.9, "r²SCAN-D4": 101.4, "LC-ωPBE-D3(BJ)": 99.7, "CCSD(T)": 102.8, "ωB97M-V in C-PCM": 107.8}], "agreement": {"margin": 4.0, "all methods": {"on_each_member's_sign": {"agree": 2, "disagree": 0}, "on_each_pair's_order": {"agree": 0, "disagree": 0, "too_close_to_tell": 1}}, "PBE0-D3(BJ) against ωB97M-V": {"on_each_member's_sign": {"agree": 2, "disagree": 0}, "on_each_pair's_order": {"agree": 0, "disagree": 0, "too_close_to_tell": 1}, "mean_difference": 1.3, "mean_absolute_difference_as_percent_of_the_mean_size": 3.8, "mean_absolute_difference_in_changes_between_members_as_percent_of_their_mean_size": null}, "r²SCAN-D4 against ωB97M-V": {"on_each_member's_sign": {"agree": 2, "disagree": 0}, "on_each_pair's_order": {"agree": 0, "disagree": 0, "too_close_to_tell": 1}, "mean_difference": -3.1, "mean_absolute_difference_as_percent_of_the_mean_size": 6.8, "mean_absolute_difference_in_changes_between_members_as_percent_of_their_mean_size": null}, "LC-ωPBE-D3(BJ) against ωB97M-V": {"on_each_member's_sign": {"agree": 2, "disagree": 0}, "on_each_pair's_order": {"agree": 0, "disagree": 0, "too_close_to_tell": 1}, "mean_difference": 2.2, "mean_absolute_difference_as_percent_of_the_mean_size": 2.3, "mean_absolute_difference_in_changes_between_members_as_percent_of_their_mean_size": null}, "CCSD(T) against ωB97M-V": {"on_each_member's_sign": {"agree": 2, "disagree": 0}, "on_each_pair's_order": {"agree": 0, "disagree": 0, "too_close_to_tell": 1}, "mean_difference": 7.65, "mean_absolute_difference_as_percent_of_the_mean_size": 7.9, "mean_absolute_difference_in_changes_between_members_as_percent_of_their_mean_size": null}, "ωB97M-V in C-PCM against ωB97M-V": {"on_each_member's_sign": {"agree": 2, "disagree": 0}, "on_each_pair's_order": {"agree": 0, "disagree": 0, "too_close_to_tell": 1}, "mean_difference": 9.3, "mean_absolute_difference_as_percent_of_the_mean_size": 9.6, "mean_absolute_difference_in_changes_between_members_as_percent_of_their_mean_size": null}}}, {"quantity": "the path's highest free energy above the separate reactants at 25 °C, in kJ/mol", "methods_and_checks": ["Each cluster is a free molecule, whose name gives the bond that breaks after a dash, or as atoms 1 and 2 of its SMILES, and one step's rate isn't a film's etch rate. The functionals' values are def2-TZVPD single points by PySCF 2.15.1, in SMD water unless another continuum is named, on B3LYP-D4's structures, which a learned potential proposed, and with B3LYP-D4's vibrations. Any CCSD(T) is Psi4 1.11's DLPNO, with MP2's correction to the basis limit and ωB97M-V's solvation. The separate reactants are the cluster alone, and the etchant with its waters, each at 1 mol/L but for water, which is pure. Every method's barrier is along the path whose top is the lowest found by ωB97M-V, though it may start from a minimum beside that path, and every method's highest free energy is on that same path, which needn't be the lowest by the other methods. These calculations missed their check against measurements. ωB97M-V's barriers are 13 kJ/mol (17%) off on average for molecules in water, and order 49 of 53 clearly different pairs rightly, but its differences are about as far off as the measured ones are large. Against films' etch rates it's 27 kJ/mol (30%) off for Si, Ge and their compounds, and 44 (54%) too low for metals' oxides. It orders only 24 of 35 clear pairs of films rightly, and wrongly makes nitride faster than silica in dilute HF, and Ge slower than Si in H₂O₂.", "The etchant's parts start together, and the cost of bringing them together from a dilute bath is left out."], "members": [{"member": "SiH(SiH₃)₂–H", "ωB97M-V": 95.9, "PBE0-D3(BJ)": 93.5, "r²SCAN-D4": 86.2, "LC-ωPBE-D3(BJ)": 98.5, "CCSD(T)": 106.3, "ωB97M-V in C-PCM": 104.6}, {"member": "Si(SiH₃)₃–H", "ωB97M-V": 97.9, "PBE0-D3(BJ)": 102.9, "r²SCAN-D4": 101.4, "LC-ωPBE-D3(BJ)": 99.7, "CCSD(T)": 102.8, "ωB97M-V in C-PCM": 107.8}], "agreement": {"margin": 4.0, "all methods": {"on_each_member's_sign": {"agree": 2, "disagree": 0}, "on_each_pair's_order": {"agree": 0, "disagree": 0, "too_close_to_tell": 1}}, "PBE0-D3(BJ) against ωB97M-V": {"on_each_member's_sign": {"agree": 2, "disagree": 0}, "on_each_pair's_order": {"agree": 0, "disagree": 0, "too_close_to_tell": 1}, "mean_difference": 1.3, "mean_absolute_difference_as_percent_of_the_mean_size": 3.8, "mean_absolute_difference_in_changes_between_members_as_percent_of_their_mean_size": null}, "r²SCAN-D4 against ωB97M-V": {"on_each_member's_sign": {"agree": 2, "disagree": 0}, "on_each_pair's_order": {"agree": 0, "disagree": 0, "too_close_to_tell": 1}, "mean_difference": -3.1, "mean_absolute_difference_as_percent_of_the_mean_size": 6.8, "mean_absolute_difference_in_changes_between_members_as_percent_of_their_mean_size": null}, "LC-ωPBE-D3(BJ) against ωB97M-V": {"on_each_member's_sign": {"agree": 2, "disagree": 0}, "on_each_pair's_order": {"agree": 0, "disagree": 0, "too_close_to_tell": 1}, "mean_difference": 2.2, "mean_absolute_difference_as_percent_of_the_mean_size": 2.3, "mean_absolute_difference_in_changes_between_members_as_percent_of_their_mean_size": null}, "CCSD(T) against ωB97M-V": {"on_each_member's_sign": {"agree": 2, "disagree": 0}, "on_each_pair's_order": {"agree": 0, "disagree": 0, "too_close_to_tell": 1}, "mean_difference": 7.65, "mean_absolute_difference_as_percent_of_the_mean_size": 7.9, "mean_absolute_difference_in_changes_between_members_as_percent_of_their_mean_size": null}, "ωB97M-V in C-PCM against ωB97M-V": {"on_each_member's_sign": {"agree": 2, "disagree": 0}, "on_each_pair's_order": {"agree": 0, "disagree": 0, "too_close_to_tell": 1}, "mean_difference": 9.3, "mean_absolute_difference_as_percent_of_the_mean_size": 9.6, "mean_absolute_difference_in_changes_between_members_as_percent_of_their_mean_size": null}}}]}